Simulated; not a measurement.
{"property": "how strain changes a point defect's energies", "host": "rutile SnO2", "formula": "SnO2", "defect": "P on a site of O", "symbol": "P_O", "method": "Plane-wave PAW DFT, in a supercell of 120 sites with one k-point away from Γ, Gaussian smearing of 0.01 eV and no symmetry, at 0 K and without vibrations, dispersion or spin–orbit coupling. Each charge starts from its own lowest site, structure and spin, which a search of many sites, rebonded shapes and random moves had found in r²SCAN and HSE06, without strain. HSE06 relaxed the atoms to 0.005 eV/Å without strain, and to 0.01 at each strain of the series. DD-r²SCAN and r²SCAN each moved the atoms again, without strain. Each method has its own lattice and elastic constants, and its cutoff's middle is 510 eV in HSE06, 570 eV in DD-r²SCAN and 570 eV in r²SCAN. DD-r²SCAN is a dielectric-dependent global hybrid on r²SCAN, whose 24.3% of exact exchange is the inverse of r²SCAN's optical permittivity. G₀W₀ gives only the slope of the host's gap, on r²SCAN's orbitals and lattice and among 4×4×4 k-points, and warned that its gap or screening isn't converged. Each relaxed cell was searched for lower electronic states. A strained one starts from the unstrained structure and magnetic order, so another form may come lower under strain. Dipoles come from the stress less the perfect supercell's, averaged over the defect's own symmetry. Charged formation energies have Kumagai and Oba's correction, with r²SCAN's static permittivity and its slope in the strain. Their dipoles take the band edge's own slope, in place of the program's estimated offset.", "known_error": "Against measurements, and as a share of their mean size, HSE06 missed the volumes of 12 dopants in Si, Ge, GaAs and diamond by 20% on average, the pressure shifts of 16 levels in Si, Ge, GaAs and InP by 19%, and the traceless dipoles of 6 defects in Si and diamond by 26%, with every clear sign right. Most of those levels' shifts are largely the band's own. No other host was checked, and so no oxide or nitride.", "definitions": "Strain and stress are positive in tension. The conventional cell's a lies along x and its b in the plane of x and y, and tensors are listed as xx, yy, zz, yz, xz and xy. The elastic dipole is minus the formation energy's slope in the strain, with the atoms' chemical potentials fixed. The relaxation volume is that energy's slope in the pressure, where 1 Å³ is 6.24 meV/GPa. It's the crystal's change of volume at a fixed number of sites. An atom's listed neighbours are only its nearest, and may leave out bonds that are over about a tenth longer. A charged defect's values depend on where its electrons go, and have the Fermi level tied to the valence band's top unless they name the conduction band. Where a strain splits either edge, dipoles and slopes take its mean, while the series takes the highest valence state and the lowest conduction one. Under biaxial strain the crystal is a film on the named plane with a free face, and under uniaxial stress a bar along the named direction with free sides, both by linear elasticity. Slopes are for the printed orientation under each equivalent plane or direction. The series takes at each sign the one that lowers the energy most, as if the defect could turn. The values hold only for the printed form and its copies under the host's symmetry. Any form on an unlike site or along an unlike bond wasn't strained, though it can lie close in energy and have slopes of the other sign.", "notes": ["At the charge +3: The search met a lower arrangement of the same atoms, as another defect or with the host rebuilt, so this one is only metastable.", "At the charge +3: The search had doubts of its own about this state, such as a rearranged host or a poor fit to a point charge.", "By the search it can also take the charge +5 and +7, at which it wasn't strained."], "host_crystal": {"space_group": "P4_2/mnm", "a_b_c_Å": {"HSE06": [4.755, 4.755, 3.188], "DD-r²SCAN": [4.721, 4.721, 3.172], "r²SCAN": [4.76, 4.76, 3.201]}, "volume_per_atom_Å3": {"HSE06": 12.01, "DD-r²SCAN": 11.78, "r²SCAN": 12.08}, "bulk_modulus_GPa": {"HSE06": 206, "DD-r²SCAN": 227, "r²SCAN": 203}, "elastic_constants_in_HSE06_GPa": {"C11": 259, "C12": 173, "C13": 155, "C33": 454, "C44": 101, "C66": 206}, "band_gap_eV": {"HSE06": 2.94, "DD-r²SCAN": 4.32, "r²SCAN": 1.78}, "gap_under_pressure_meV_per_GPa": {"HSE06": 55.0, "DD-r²SCAN": 53.7, "r²SCAN": 53.5, "G₀W₀": 69.0}, "dipole_to_add_per_unit_charge_for_the_conduction_band_in_HSE06_eV": [10.5, 10.5, 15.2, 0.0, 0.0, 0.0]}, "states": [{"charge": 3, "net_spin_μB": 0, "structure_in_HSE06": {"point_group_within_0.1_Å": "1", "in_words": "One P lies between the sites, with 4 O at 1.51 to 1.59 Å. One Sn lies between the sites, with 2 O at 1.97 to 2.06 Å, 1 O at 2.31 Å and 1 Sn at 2.81 Å. A site of O, which in the perfect crystal has 3 neighbours at a mean 2.06 Å, is empty, with 1 Sn at 2.04 Å and 1 Sn at 2.31 Å from its middle. A site of Sn, which in the perfect crystal has 6 neighbours at a mean 2.06 Å, is empty, with 5 O at 1.87 to 2.14 Å from its middle. The host's other largest moves are O by 0.51 Å, O by 0.39 Å and O by 0.37 Å.", "nearest_atoms_Å": ["P 1.84 -0.63 0.59", "Sn -1.14 0.17 0.07", "O 1.23 -1.23 -0.66", "O 1.74 0.89 0.52", "O 1.22 -1.13 1.91", "O 3.25 -1.37 0.61", "O -1.39 -1.75 0.43", "Sn 0.02 -0.17 -2.79", "O -0.90 0.73 2.04", "Sn -2.39 2.38 -1.15", "O -3.17 1.20 0.50"]}, "Bader_charges_and_volumes_in_HSE06": "P +3.85 e and 2.7 Å³; Sn +1.52 e and 17.3 Å³; the perfect host's O -1.32 e and 13.1 Å³; the perfect host's Sn +2.64 e and 9.8 Å³", "elastic_dipole_eV": {"HSE06": [33.2, 30.4, 30.2, 0.7, 1.1, 2.7], "DD-r²SCAN": [32.4, 29.1, 27.3, 1.5, 1.4, 1.8], "r²SCAN": [33.0, 30.9, 32.5, 0.1, 1.0, -0.5]}, "relaxation_volume_Å3": {"HSE06": 24.5, "DD-r²SCAN": 21.3, "r²SCAN": 25.3}, "relaxation_volume_with_the_Fermi_level_at_the_conduction_band_Å3": {"HSE06": 51.0, "DD-r²SCAN": 47.1, "r²SCAN": 51.0}, "slopes_of_the_formation_energy": {"meV_per_%_of_biaxial_strain": {"(0 0 1)": {"HSE06": -429, "DD-r²SCAN": -426, "r²SCAN": -413}}, "meV_per_%_of_strain_under_uniaxial_stress": {"[1 0 0]": {"HSE06": -112, "DD-r²SCAN": -111, "r²SCAN": -100}, "[0 1 0]": {"HSE06": -67, "DD-r²SCAN": -58, "r²SCAN": -65}}}}], "agreement_of_the_methods": "Each of the defect's volumes and slopes has 3 methods. Of the 5 that aren't close to zero, they agree on every sign, and their range is a median 10% of the largest size.", "series_in_HSE06": {"hydrostatic_pressure": {"volume_change_%": [-1.5, 0.0, 1.5], "pressure_GPa": [3.22, 0.0, -2.96], "band_gap_eV": [3.117, 2.944, 2.778], "charge_+3": {"change_in_formation_energy_meV": [449, 0, -474], "the_same_at_the_conduction_band_meV": [968, 0, -973], "mean_distance_from_P_to_its_4_nearest_O_Å": [1.542, 1.544, 1.546]}}, "biaxial_strain_on_(0 0 1)": {"strain_%": [-2.0, -1.0, 0.0, 1.0, 2.0], "stress_GPa": [-6.99, -3.38, 0.0, 3.14, 6.02], "volume_change_per_unit_strain": 1.32, "band_gap_eV": [3.184, 3.058, 2.944, 2.844, 2.76], "rise_of_the_valence_top_beyond_its_mean_slope_meV": [-8, -2, 0, -2, -9], "charge_+3": {"change_in_formation_energy_meV": [790, 415, 0, -446, -923], "the_same_at_the_conduction_band_meV": [1509, 756, 0, -747, -1476], "mean_distance_from_P_to_its_4_nearest_O_Å": [1.54, 1.542, 1.544, 1.546, 1.548]}}, "uniaxial_stress_along_[1 0 0]_unless_another_is_named": {"strain_%": [-1.0, 0.0, 1.0], "stress_GPa": [-1.34, 0.0, 1.36], "volume_change_per_unit_strain": 0.27, "band_gap_eV": [2.968, 2.944, 2.923], "charge_+3": {"direction": ["[0 1 0]", null, "[1 0 0]"], "change_in_formation_energy_meV": [58, 0, -124], "the_same_at_the_conduction_band_meV": [129, 0, -188], "mean_distance_from_P_to_its_4_nearest_O_Å": [1.543, 1.544, 1.544]}}}, "run_times": ["HSE06 relaxation and search for lower states of the perfect supercell, in the DFT code (120 atoms): 27 s on one H200.", "HSE06 relaxation and search for lower states, in the DFT code (120 atoms): 46 s on one H100.", "HSE06 relaxations and searches for lower states under strain of the perfect supercell, in the DFT code, 3 runs (120 atoms): 38 to 43 s each on one H200.", "HSE06 relaxations and searches for lower states under strain of the perfect supercell, in the DFT code (120 atoms): 67 s on one H100.", "HSE06 relaxations and searches for lower states under strain, in the DFT code (120 atoms): 186 s on one H100.", "DD-r²SCAN relaxation and search for lower states of the perfect supercell, in the DFT code (120 atoms): 31 s on one H200.", "DD-r²SCAN relaxation and search for lower states, in the DFT code (120 atoms): 44 s on one H100.", "r²SCAN relaxation and search for lower states of the perfect supercell, in the DFT code (120 atoms): 69 s on 8 vCPUs (AMD EPYC).", "r²SCAN relaxation and search for lower states, in the DFT code (120 atoms): 651 s on 8 vCPUs (Intel Xeon)."]}